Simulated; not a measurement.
{"series": "Fe in place of Al at the dislocations of Al", "what_changes": "the dislocation", "about": "These values are gathered from the members' own records, and the series may have further members that aren't given here. A pair of members is compared in the methods that have both. The methods disagree on it if two put it in opposite orders, each by more than any stated margin, and it's otherwise too close to tell if one is within that margin. Signs are counted likewise. A percentage is null where the mean size is within the margin. Agreement between methods doesn't show that they're right.", "quantities": [{"quantity": "the binding energy at the best place found, in eV (positive for attraction)", "methods_and_checks": ["Plane-wave PAW DFT, on periodic arrays of dislocations 1 to 4 nm apart. PBEsol relaxed the structures, or RPBE those of Fe, Co and Ni, and the other methods are single points. This kind of calculation narrowly missed its check against measurements. r²SCAN gave 9 of 13 bindings within a factor of 1.5 (median error 18%), while H in Al, N in Fe, O in Ta and Ag in Al were 36 to 70% too weak. Differences between like cases had 13 of 16 signs right, but a median error of 53%, where 50% was allowed. That covers only the hosts Al, Fe, Ni, Cu, Ag, Ta and W."], "members": [{"member": "1/2⟨110⟩ 60° dislocation", "PBEsol": 0.38, "r²SCAN": 0.25, "RPBE": 0.31}, {"member": "1/2⟨110⟩ edge dislocation", "note": "Its record lists doubts.", "PBEsol": 0.35, "r²SCAN": 0.19, "RPBE": 0.26}], "agreement": {"margin": 0.03, "all methods": {"on_each_member's_sign": {"agree": 2, "disagree": 0}, "on_each_pair's_order": {"agree": 0, "disagree": 0, "too_close_to_tell": 1}}, "r²SCAN against PBEsol": {"on_each_member's_sign": {"agree": 2, "disagree": 0}, "on_each_pair's_order": {"agree": 0, "disagree": 0, "too_close_to_tell": 1}, "mean_difference": -0.145, "mean_absolute_difference_as_percent_of_the_mean_size": 39.7, "mean_absolute_difference_in_changes_between_members_as_percent_of_their_mean_size": 100.0}, "RPBE against PBEsol": {"on_each_member's_sign": {"agree": 2, "disagree": 0}, "on_each_pair's_order": {"agree": 0, "disagree": 0, "too_close_to_tell": 1}, "mean_difference": -0.08, "mean_absolute_difference_as_percent_of_the_mean_size": 21.9, "mean_absolute_difference_in_changes_between_members_as_percent_of_their_mean_size": 66.7}}}]}